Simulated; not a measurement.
{"material": "P6₃/mmc AgCoO₂(0001) on P6₃22 BaAl₂O₄(0001)", "family": "junctions of semiconductors and insulators", "design": {"substrate": "BaAl2O4", "film": "AgCoO2", "fit": 1}, "method": "One abrupt interface between two stoichiometric slabs in vacuum, at 0 K, with the film strained to the substrate. Indices are on the axes of each space group's standard setting. Each crystal was relaxed beforehand in r²SCAN+rVV10 in VASP. The learned potential PET-MAD ranked its faces and endings, and with D3 chose the arrangement, and but for magnetic metals and some other magnets set the film's thinning and inner displacements and each slab's far face, which DFT holds as they are. r²SCAN+rVV10 in our DFT code (PAW, 480 eV, dipole correction) relaxed up to 6 Å on each side of the interface, and the same atoms of each slab alone, for up to three pairs of endings. The values are those of the pair with the highest work of separation less the cost of its two cuts, which is the potential's less what the bare slabs gain in DFT. That pair's bare film is then compared, by its shape, with a table, made once beforehand, of the substrates that this library's calculations relaxed for the same cut of its face. Here the most like of them lies clearly above the lowest in a cell that tiles this one, of those with no more paired anions. So the film is also started from that lowest slab, strained to fit, and relaxed and run in the same way as the search's. It ends 0.07 J/m² lower, so the work of separation, the film's bare levels and the dipole are that film's. The field that carries the film's band edges to the interface in the joined cell is still fitted with the search's own film. Band edges are those of the unstrained bulk crystals in HSE06, plus any spin–orbit shift, lined up by the atoms' potentials in each slab's middle, and followed to the interface along any field there. The spin–orbit shifts of BaAl₂O₄ and AgCoO₂ are from r²SCAN in VASP.", "check_against_measurements": {"summary": "The valence offsets were compared with published measurements on 103 pairs, whatever face was measured, and the conduction offsets on 40, many of them derived from measured gaps. They were 0.91 and 0.93 eV off (root mean square). Half of the valence offsets were within 0.38 eV, but 19 missed by over 1 eV, and the worst by 3.9 eV. Sorted afterwards, those with a face that is said to be made neutral by a partly filled plane, or with a warning of a field, did no better than predicting no change, and those with a gap of over 6 eV were about 1.2 eV off. The work and the dipole are unchecked. About a fifth of the library was added after this comparison: most of its magnets, ordered alloys and semimetals, every crystal of over 24 atoms, and those with Pr, Nd or a noble gas.", "properties": {"valence offset": {"bar": "missed, with a mean error in a change of 0.92 eV, against a bar of 0.35 and 1.76 for predicting no change", "least_change_taken_as_resolved": "0.95 eV"}, "conduction offset": {"bar": "missed, with a mean error in a change of 0.70 eV, against a bar of 0.35 and 1.42 for predicting no change", "least_change_taken_as_resolved": "0.95 eV"}}}, "warnings": ["Nothing tests how far the two crystals would react in time, or whether this interface could be grown. Other faces, endings or oxygen contents can give very different values."], "caution": "Some of these results are doubtful; see the notes after them.", "substrate": {"formula": "BaAl2O4", "space_group": "P6_322", "lattice_lengths_A": [5.183, 5.183, 8.867], "face": "(0001)", "cells_in_the_ending": 1, "outer_planes_before_relaxing": "BaO, Al at 1.7 Å, O₃ at 2.2 Å, Al at 2.7 Å", "on_the_relaxed_bare_face": "each element's outermost atom lies at a depth of 0.0 Å for O, 0.2 Å for Ba and 1.7 Å for Al", "hse06_gap_eV": 5.63, "r2scan_rvv10_gap_without_spin_orbit_coupling_eV": 4.43, "spin_orbit_coupling_included": true, "bare_ionisation_energy_eV": 6.13, "bare_electron_affinity_eV": 0.5}, "film": {"formula": "AgCoO2", "space_group": "P6_3/mmc", "lattice_lengths_A": [2.853, 2.853, 12.242], "face": "(0001)", "cells_in_the_ending": 2, "outer_planes_before_relaxing": "Ag, O₂ at 2.1 Å", "on_the_relaxed_bare_face": "each element's outermost atom lies at a depth of 0.0 Å for Ag, 1.7 Å for O and 2.6 Å for Co", "note": "The lattice lengths are the unstrained crystal's, and the bare levels the strained film's.", "hse06_gap_eV": 2.75, "r2scan_rvv10_gap_without_spin_orbit_coupling_eV": 1.12, "spin_orbit_coupling_included": true, "bare_ionisation_energy_eV": 5.76, "bare_electron_affinity_eV": 3.02}, "fit": "6 cells of AgCoO₂(0001) on 2 of BaAl₂O₄(0001), with [1-100] along [11-20], in 46.5 Å² and 166 atoms; the film is strained by +4.9% and +4.9% in the plane and −1.9% along its normal", "values": {"valence_offset_eV": 2.7, "conduction_offset_eV": -0.18, "work_of_separation_J_per_m2": 1.37, "shortest_distance_across_A": 2.03, "interface_dipole_eV": 2.33, "alignment": "straddling (type I), with the lower conduction edge in AgCoO₂ and the higher valence edge in AgCoO₂"}, "standard_errors": {}, "definitions": {"valence_offset_eV": "The film's valence edge less the substrate's.", "conduction_offset_eV": "The film's conduction edge less the substrate's.", "work_of_separation_J_per_m2": "The energy to part the interface into two relaxed slabs, with the film still strained.", "shortest_distance_across_A": "The shortest distance between an atom of the substrate and one of the film.", "interface_dipole_eV": "How far joining raises the film's levels against the substrate's, from where a common vacuum level puts them."}, "search": ["the learned potential PET-MAD, with D3's dispersion, relaxed 32 placings of 2 pairs of endings, and has a work of separation of 1.31 J/m² for this one, against its own bare slabs", "BaAl₂O₄ ends, before relaxing and in one cell of its face, in BaO, Al at 1.7 Å, O₃ at 2.2 Å, Al at 2.7 Å", "AgCoO₂(0001) is made neutral by a partly filled outer plane, and ends, before relaxing and in 2 cells of its face, in Ag, O₂ at 2.1 Å"], "other_endings": ["with BaAl₂O₄ ending in Al, O₃ at 0.5 Å, Al at 1.0 Å, BaO at 2.7 Å, the search's own cells rank 0.39 J/m² behind in the same DFT, and that pair was taken no further"], "bonding": "shortest distance across 2.03 Å (Ag–O, the film's atom first); contacts within 1.17 times their covalent radii and 0.7 Å of both atoms' shortest: Ag–O 6.4 per nm² at 2.03–2.44 Å", "structure": {"cell_A": [[5.183, 0.0, 0.0], [0.0, 8.978, 0.0], [0.0, 0.0, 60.48]], "symbols": "Al O O O Al Ba O Al O O O Al Ba O Al O O O Al Ba O Al O O O Al Ba O Al O O O Al Ba O Al O O O Al Ba O Al O O O Al Ba O Al O O O Al Ba O Al O O O Al Ba O Al O O O Al Ba O Ag O O Co Co O O Ag Ag O O Co Co O O Ag Ag O O Co Co O O Ag Ag O O Co Co O O Ag Ag O O Co Co O O Ag Ag O O Co Co O O Ag Ag O O Co Co O O Ag Ag O O Co Co O O Ag Ag O O Co Co O O Ag Ag O O Co Co O O Ag Ag O O Co Co O O Ag Ag O O Co Co O O Ag", "substrate_atoms": 70, "positions_from_the_learned_potential_A": [[2.58, 1.5, 7.87], [3.5, 2.89, 8.1], [0.92, 1.59, 8.08], [0.74, 4.49, 8.09], [5.18, 2.99, 8.52], [5.18, 8.98, 10.25], [0.0, 2.99, 10.27], [-0.0, 2.99, 12.01], [4.41, 4.49, 12.49], [4.27, 1.58, 12.49], [1.68, 2.91, 12.49], [2.59, 1.5, 12.96], [0.0, 0.0, 14.7], [2.59, 1.5, 14.7], [2.59, 1.5, 16.44], [3.5, 2.91, 16.92], [0.91, 1.58, 16.92], [0.77, 4.49, 16.92], [-0.0, 2.99, 17.4], [0.0, 0.0, 19.14], [-0.0, 2.99, 19.14], [-0.0, 2.99, 20.88], [4.41, 4.49, 21.35], [4.27, 1.58, 21.35], [1.68, 2.91, 21.35], [2.59, 1.5, 21.83], [5.15, 0.05, 23.54], [2.46, 1.47, 23.56], [2.49, 1.64, 25.29], [3.41, 3.1, 25.57], [0.84, 1.75, 25.88], [0.48, 4.65, 26.26], [4.96, 3.04, 26.37], [5.0, 0.08, 27.96], [4.4, 2.65, 28.03], [5.18, 5.98, 7.87], [0.91, 7.38, 8.1], [3.51, 6.08, 8.08], [3.33, 0.0, 8.09], [2.59, 7.48, 8.52], [2.59, 4.49, 10.25], [2.6, 7.48, 10.27], [2.59, 7.48, 12.01], [1.82, 0.0, 12.49], [1.68, 6.07, 12.49], [4.27, 7.4, 12.49], [-0.0, 5.99, 12.96], [2.59, 4.49, 14.7], [-0.0, 5.99, 14.7], [-0.0, 5.99, 16.44], [0.91, 7.4, 16.92], [3.5, 6.07, 16.92], [3.36, 0.0, 16.92], [2.59, 7.48, 17.4], [2.59, 4.49, 19.14], [2.59, 7.48, 19.14], [2.59, 7.48, 20.88], [1.82, 0.0, 21.35], [1.68, 6.07, 21.35], [4.27, 7.4, 21.35], [-0.0, 5.99, 21.83], [2.6, 4.53, 23.43], [0.17, 5.9, 23.59], [5.14, 6.06, 25.32], [0.85, 7.48, 25.88], [3.39, 6.25, 25.41], [3.28, 0.19, 25.83], [2.58, 7.6, 26.17], [2.72, 4.79, 27.81], [3.1, 7.32, 27.82], [5.16, 0.22, 52.61], [3.59, 0.21, 50.98], [0.94, 7.69, 51.02], [4.41, 7.69, 50.07], [1.84, 0.21, 50.12], [0.12, 0.21, 49.19], [2.68, 7.69, 49.21], [0.11, 0.21, 47.11], [2.7, 7.69, 47.11], [0.11, 0.21, 45.02], [2.7, 7.69, 45.02], [4.43, 7.69, 44.11], [1.84, 0.21, 44.11], [3.57, 0.21, 43.2], [0.97, 7.69, 43.2], [3.57, 0.21, 41.11], [0.97, 7.69, 41.11], [3.56, 0.21, 39.02], [0.97, 7.69, 39.02], [4.43, 7.69, 38.11], [1.84, 0.21, 38.11], [0.11, 0.21, 37.19], [2.7, 7.69, 37.19], [0.11, 0.21, 35.1], [2.7, 7.69, 35.1], [0.09, 0.22, 33.02], [2.71, 7.69, 33.02], [4.4, 7.69, 32.1], [1.83, 0.22, 32.15], [3.55, 0.23, 31.18], [0.97, 7.72, 31.25], [2.09, 7.62, 29.56], [5.16, 3.21, 52.61], [3.59, 3.2, 50.98], [0.94, 1.71, 51.02], [4.41, 1.71, 50.07], [1.84, 3.2, 50.12], [0.12, 3.2, 49.19], [2.68, 1.71, 49.21], [0.11, 3.2, 47.11], [2.7, 1.71, 47.11], [0.11, 3.2, 45.02], [2.7, 1.71, 45.02], [4.43, 1.71, 44.11], [1.84, 3.2, 44.11], [3.57, 3.2, 43.2], [0.97, 1.71, 43.2], [3.57, 3.21, 41.11], [0.97, 1.71, 41.11], [3.56, 3.2, 39.02], [0.97, 1.71, 39.02], [4.43, 1.71, 38.11], [1.84, 3.2, 38.11], [0.11, 3.2, 37.19], [2.7, 1.7, 37.19], [0.11, 3.2, 35.1], [2.7, 1.71, 35.1], [0.1, 3.2, 33.02], [2.72, 1.71, 33.03], [4.42, 1.71, 32.12], [1.84, 3.21, 32.15], [3.55, 3.2, 31.21], [1.0, 1.7, 31.2], [2.59, 1.82, 29.52], [5.16, 6.2, 52.61], [3.59, 6.2, 50.98], [0.94, 4.7, 51.02], [4.41, 4.7, 50.07], [1.84, 6.2, 50.12], [0.12, 6.19, 49.19], [2.68, 4.7, 49.21], [0.11, 6.19, 47.11], [2.7, 4.7, 47.11], [0.11, 6.19, 45.02], [2.7, 4.7, 45.02], [4.43, 4.7, 44.11], [1.84, 6.19, 44.11], [3.57, 6.2, 43.2], [0.97, 4.7, 43.2], [3.57, 6.2, 41.11], [0.97, 4.7, 41.11], [3.56, 6.19, 39.02], [0.97, 4.7, 39.02], [4.43, 4.7, 38.11], [1.84, 6.19, 38.11], [0.11, 6.19, 37.19], [2.7, 4.7, 37.19], [0.11, 6.19, 35.1], [2.7, 4.7, 35.1], [0.09, 6.2, 33.01], [2.7, 4.71, 33.02], [4.41, 4.72, 32.12], [1.84, 6.2, 32.13], [3.55, 6.21, 31.19], [0.97, 4.68, 31.21], [0.27, 3.63, 29.56]], "relaxed_positions_A": [[2.58, 1.5, 7.87], [3.5, 2.89, 8.1], [0.92, 1.59, 8.08], [0.74, 4.49, 8.09], [5.18, 2.99, 8.52], [5.18, 8.98, 10.25], [0.0, 2.99, 10.27], [0.0, 2.99, 12.01], [4.41, 4.49, 12.49], [4.27, 1.58, 12.49], [1.68, 2.91, 12.49], [2.59, 1.5, 12.96], [0.0, 0.0, 14.7], [2.59, 1.5, 14.7], [2.59, 1.5, 16.44], [3.5, 2.91, 16.92], [0.91, 1.58, 16.92], [0.77, 4.49, 16.92], [0.0, 2.99, 17.4], [0.0, 0.0, 19.14], [0.0, 2.99, 19.14], [0.0, 2.99, 20.88], [4.41, 4.49, 21.35], [4.27, 1.58, 21.35], [1.68, 2.91, 21.35], [2.59, 1.5, 21.83], [5.14, 0.05, 23.6], [2.46, 1.47, 23.56], [2.48, 1.65, 25.29], [3.39, 3.11, 25.56], [0.82, 1.75, 25.85], [0.46, 4.64, 26.26], [4.94, 3.03, 26.37], [5.0, 0.06, 28.04], [4.37, 2.64, 28.02], [5.18, 5.98, 7.87], [0.91, 7.38, 8.1], [3.51, 6.08, 8.08], [3.33, 0.0, 8.09], [2.59, 7.48, 8.52], [2.59, 4.49, 10.25], [2.6, 7.48, 10.27], [2.59, 7.48, 12.01], [1.82, 0.0, 12.49], [1.68, 6.07, 12.49], [4.27, 7.4, 12.49], [0.0, 5.99, 12.96], [2.59, 4.49, 14.7], [0.0, 5.99, 14.7], [0.0, 5.99, 16.44], [0.91, 7.4, 16.92], [3.5, 6.07, 16.92], [3.36, 0.0, 16.92], [2.59, 7.48, 17.4], [2.59, 4.49, 19.14], [2.59, 7.48, 19.14], [2.59, 7.48, 20.88], [1.82, 0.0, 21.35], [1.68, 6.07, 21.35], [4.27, 7.4, 21.35], [0.0, 5.99, 21.83], [2.6, 4.54, 23.46], [0.18, 5.89, 23.59], [5.14, 6.05, 25.33], [0.85, 7.48, 25.88], [3.39, 6.27, 25.36], [3.28, 0.19, 25.83], [2.59, 7.6, 26.16], [2.7, 4.79, 27.86], [3.14, 7.29, 27.8], [5.16, 0.24, 52.57], [3.59, 0.24, 50.94], [0.94, 7.72, 50.98], [4.42, 7.72, 50.03], [1.84, 0.23, 50.08], [0.12, 0.23, 49.15], [2.68, 7.72, 49.16], [0.11, 0.23, 47.07], [2.7, 7.72, 47.07], [0.11, 0.23, 44.98], [2.7, 7.72, 44.98], [4.43, 7.72, 44.07], [1.84, 0.23, 44.07], [3.57, 0.24, 43.16], [0.97, 7.72, 43.16], [3.57, 0.24, 41.07], [0.97, 7.72, 41.07], [3.56, 0.23, 38.98], [0.97, 7.72, 38.98], [4.43, 7.72, 38.06], [1.84, 0.23, 38.06], [0.11, 0.23, 37.15], [2.7, 7.71, 37.15], [0.11, 0.23, 35.06], [2.7, 7.72, 35.06], [0.1, 0.24, 32.97], [2.71, 7.71, 32.98], [4.41, 7.71, 32.05], [1.84, 0.24, 32.1], [3.55, 0.25, 31.11], [0.98, 7.74, 31.19], [2.17, 7.65, 29.54], [5.16, 3.23, 52.57], [3.59, 3.23, 50.94], [0.94, 1.73, 50.98], [4.42, 1.73, 50.03], [1.84, 3.23, 50.08], [0.12, 3.23, 49.15], [2.68, 1.73, 49.16], [0.11, 3.23, 47.07], [2.7, 1.73, 47.07], [0.11, 3.23, 44.98], [2.7, 1.73, 44.98], [4.43, 1.73, 44.07], [1.84, 3.23, 44.07], [3.57, 3.23, 43.16], [0.97, 1.73, 43.16], [3.57, 3.23, 41.07], [0.97, 1.73, 41.07], [3.56, 3.23, 38.98], [0.97, 1.73, 38.98], [4.43, 1.73, 38.06], [1.84, 3.23, 38.06], [0.11, 3.23, 37.15], [2.7, 1.73, 37.15], [0.11, 3.23, 35.06], [2.7, 1.73, 35.06], [0.1, 3.22, 32.98], [2.72, 1.73, 32.98], [4.42, 1.73, 32.06], [1.85, 3.23, 32.1], [3.54, 3.23, 31.15], [1.02, 1.72, 31.14], [2.61, 1.81, 29.48], [5.16, 6.23, 52.57], [3.59, 6.22, 50.94], [0.94, 4.72, 50.98], [4.42, 4.72, 50.03], [1.84, 6.22, 50.08], [0.12, 6.22, 49.15], [2.68, 4.72, 49.16], [0.11, 6.22, 47.07], [2.7, 4.72, 47.07], [0.11, 6.22, 44.98], [2.7, 4.72, 44.98], [4.43, 4.72, 44.07], [1.84, 6.22, 44.07], [3.57, 6.22, 43.16], [0.97, 4.72, 43.16], [3.57, 6.22, 41.07], [0.97, 4.73, 41.07], [3.56, 6.22, 38.98], [0.97, 4.72, 38.98], [4.43, 4.72, 38.06], [1.84, 6.22, 38.06], [0.11, 6.22, 37.15], [2.7, 4.72, 37.15], [0.11, 6.22, 35.06], [2.7, 4.72, 35.06], [0.1, 6.23, 32.97], [2.7, 4.74, 32.98], [4.41, 4.74, 32.07], [1.85, 6.22, 32.07], [3.55, 6.22, 31.13], [0.98, 4.7, 31.16], [0.25, 3.6, 29.55]], "largest_force_eV_per_A": 0.053}, "notes_on_the_results": {"warnings": ["In the slab of AgCoO₂, the elements' potentials have shifted from the bulk's by amounts that differ by 0.28 eV, and their mean places its edges.", "Alone, the slab of AgCoO₂ has states deep in its gap, as a face that isn't fully reconstructed does. Its bare levels, the dipole and the work may therefore be far from a real surface's, and so may the line-up where the crystals hardly bond.", "The joined cell has rearranged, moving an atom of Ag in AgCoO₂ by 1.7 Å, and another search could end elsewhere.", "Alone, the slab of AgCoO₂ has rearranged, moving an atom of Ag by 3.5 Å. Its bare levels are that slab's, and the work is measured against it.", "The joined cell is the search's own, and wasn't started again from the lower bare film, so it may not be the lowest. A lower one would have a higher work, and could have another line-up and dipole.", "The comparison with measurements had each search's own bare slabs and joined cell, so it doesn't test a work that is found this way."]}, "run_times": ["structure search with the learned potential PET-MAD and D3 (166 atoms): 247 s on 16 vCPUs (Intel Xeon).", "r²SCAN+rVV10 potentials and edges of a bulk crystal in our DFT code, 2 runs (8 to 14 atoms): 4 to 6 s each on 16 vCPUs (AMD EPYC).", "HSE06 band edges of a bulk crystal in our DFT code, 2 runs (8 to 14 atoms): 9 to 11 s each on 16 vCPUs (AMD EPYC).", "r²SCAN+rVV10 relaxation of a slab in our DFT code, 5 runs (70 to 166 atoms): 62 to 1,041 s each on 16 vCPUs (Intel Xeon).", "r²SCAN+rVV10 single point of a slab in our DFT code, 5 runs (70 to 166 atoms): 30 to 284 s each on 16 vCPUs (AMD EPYC, Intel Xeon).", "r²SCAN+rVV10 relaxation of the film that starts from the table's slab in our DFT code (96 atoms): 189 s on 16 vCPUs (Intel Xeon).", "r²SCAN+rVV10 single point of the film that starts from the table's slab in our DFT code (96 atoms): 164 s on 16 vCPUs (Intel Xeon).", "HSE06 band edges of BaAl₂O₄, at listed points and over the zone, in our DFT code (14 atoms): 23 s on 16 vCPUs (AMD EPYC).", "HSE06 band edges of AgCoO₂, at listed points and over the zone, in our DFT code (8 atoms): 13 s on 16 vCPUs (Intel Xeon)."]}